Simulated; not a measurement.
{"material": "R3m GeTe(11-20) on Pnma SrZrO₃(010)", "family": "junctions of semiconductors and insulators", "design": {"substrate": "SrZrO3", "film": "GeTe", "fit": 1}, "method": "One abrupt interface between two stoichiometric slabs in vacuum, at 0 K, with the film strained to the substrate. Indices are on the axes of each space group's standard setting. Each crystal was relaxed beforehand in r²SCAN+rVV10 in VASP. The learned potential PET-MAD ranked its faces and endings, and with D3 chose the arrangement, and but for magnetic metals and some other magnets set the film's thinning and inner displacements and each slab's far face, which DFT holds as they are. r²SCAN+rVV10 in our DFT code (PAW, 480 eV, dipole correction) relaxed up to 6 Å on each side of the interface, and the same atoms of each slab alone, for up to three pairs of endings. The values are those of the pair with the highest work of separation less the cost of its two cuts, which is the potential's less what the bare slabs gain in DFT. Band edges are those of the unstrained bulk crystals in HSE06, plus any spin–orbit shift, lined up by the atoms' potentials in each slab's middle, and followed to the interface along any field there. The spin–orbit shifts of GeTe are HSE06's own, on that build. They're how far the whole zone's edges move, against the mean potential, when the coupling is turned on. The spin–orbit shifts of SrZrO₃ are from r²SCAN in VASP.", "check_against_measurements": {"summary": "The valence offsets were compared with published measurements on 103 pairs, whatever face was measured, and the conduction offsets on 40, many of them derived from measured gaps. They were 0.91 and 0.93 eV off (root mean square). Half of the valence offsets were within 0.38 eV, but 19 missed by over 1 eV, and the worst by 3.9 eV. Sorted afterwards, those with a face that is said to be made neutral by a partly filled plane, or with a warning of a field, did no better than predicting no change, and those with a gap of over 6 eV were about 1.2 eV off. The work and the dipole are unchecked. About a fifth of the library was added after this comparison: most of its magnets, ordered alloys and semimetals, every crystal of over 24 atoms, and those with Pr, Nd or a noble gas.", "properties": {"valence offset": {"bar": "missed, with a mean error in a change of 0.92 eV, against a bar of 0.35 and 1.76 for predicting no change", "least_change_taken_as_resolved": "0.95 eV"}, "conduction offset": {"bar": "missed, with a mean error in a change of 0.70 eV, against a bar of 0.35 and 1.42 for predicting no change", "least_change_taken_as_resolved": "0.95 eV"}}}, "known_limit": "Our DFT code often warns that a k-mesh, which is shifted off Γ, lacks the crystal's symmetry. For 107 bulk crystals with that warning, the HSE06 gaps were within 0.1 eV of VASP's. Its effect on the slabs is untested.", "warnings": ["Nothing tests how far the two crystals would react in time, or whether this interface could be grown. Other faces, endings or oxygen contents can give very different values."], "caution": "Some of these results are doubtful; see the notes after them.", "substrate": {"formula": "SrZrO3", "space_group": "Pnma", "lattice_lengths_A": [5.826, 8.203, 5.782], "face": "(010)", "cells_in_the_ending": 1, "outer_planes_before_relaxing": "O₂, Zr₂ at 0.3 Å, O₂ at 0.6 Å, Sr₂O₂ at 2.4 Å", "on_the_relaxed_bare_face": "each element's outermost atom lies at a depth of 0.0 Å for O, 0.3 Å for Zr and 2.1 Å for Sr", "hse06_gap_eV": 5.3, "r2scan_rvv10_gap_without_spin_orbit_coupling_eV": 4.28, "spin_orbit_coupling_included": true, "bare_ionisation_energy_eV": 6.74, "bare_electron_affinity_eV": 1.43}, "film": {"formula": "GeTe", "space_group": "R3m", "lattice_lengths_A": [4.177, 4.177, 10.751], "face": "(11-20)", "cells_in_the_ending": 1, "outer_planes_before_relaxing": "GeTe, GeTe at 2.1 Å", "on_the_relaxed_bare_face": "each element's outermost atom lies at a depth of 0.0 Å for Te and 0.3 Å for Ge", "note": "The lattice lengths are the unstrained crystal's, and the bare levels the strained film's.", "hse06_gap_eV": 0.6, "r2scan_rvv10_gap_without_spin_orbit_coupling_eV": 0.55, "spin_orbit_coupling_included": true, "bare_ionisation_energy_eV": 4.61, "bare_electron_affinity_eV": 4.01}, "fit": "4 cells of GeTe(11-20) on 3 of SrZrO₃(010), with [2-201] along [100], in 101.1 Å² and 238 atoms; the film is strained by +1.6% and −4.1% in the plane and −0.6% along its normal", "values": {"valence_offset_eV": 3.35, "conduction_offset_eV": -1.36, "work_of_separation_J_per_m2": 0.7, "shortest_distance_across_A": 1.88, "interface_dipole_eV": 1.23, "alignment": "straddling (type I), with the lower conduction edge in GeTe and the higher valence edge in GeTe"}, "standard_errors": {"work_of_separation_J_per_m2": 0.02, "valence_offset_eV": 0.43, "conduction_offset_eV": 0.43, "interface_dipole_eV": 0.3, "shortest_distance_across_A": 0.06}, "definitions": {"valence_offset_eV": "The film's valence edge less the substrate's.", "conduction_offset_eV": "The film's conduction edge less the substrate's.", "work_of_separation_J_per_m2": "The energy to part the interface into two relaxed slabs, with the film still strained.", "shortest_distance_across_A": "The shortest distance between an atom of the substrate and one of the film.", "interface_dipole_eV": "How far joining raises the film's levels against the substrate's, from where a common vacuum level puts them.", "standard_errors": "Rough allowances for tied endings, a field in a slab, charge in r²SCAN's bands or a semimetal's gap on the k-mesh. They aren't statistical, and leave out the method's own error."}, "search": ["the learned potential PET-MAD, with D3's dispersion, relaxed 32 placings of 2 pairs of endings, and has a work of separation of 0.71 J/m² for this one", "SrZrO₃ ends, before relaxing and in one cell of its face, in O₂, Zr₂ at 0.3 Å, O₂ at 0.6 Å, Sr₂O₂ at 2.4 Å", "GeTe ends, before relaxing and in one cell of its face, in GeTe, GeTe at 2.1 Å"], "other_endings": ["in the same DFT with SrZrO₃ ending in Sr₂O₂, O₂ at 1.7 Å, Zr₂ at 2.1 Å, O₂ at 2.4 Å, which ranks 0.05 J/m² behind: valence offset +2.49 eV, conduction offset −2.21 eV, dipole +1.83 eV and work of separation 0.66 J/m², with a bare ionisation energy of 5.28 eV for SrZrO₃ and Ge–O nearest across (its joined cell's furthest atom, of Ge, moved 2.64 Å; less sure, for a rearranged joined cell)", "another pair of endings ties with the first, in this ranking or in the potential's alone, so its values could have come first"], "bonding": "shortest distance across 1.88 Å (Ge–O, the film's atom first); contacts within 1.17 times their covalent radii and 0.7 Å of both atoms' shortest: Ge–O 2.0 per nm² at 1.88–1.90 Å, Te–Zr 4.0 per nm² at 3.03–3.49 Å, Ge–Zr 2.0 per nm² at 3.14–3.16 Å", "structure": {"cell_A": [[0.0, 5.826, 0.0], [-17.346, 0.0, 0.0], [0.0, 0.0, 56.0]], "symbols": "Sr Sr O O O O Zr Zr O O Sr Sr O O O O Zr Zr O O Sr Sr O O O O Zr Zr O O Sr Sr O O O O Zr Zr O O Sr Sr O O O O Zr Zr O O Sr Sr O O O O Zr Zr O O Sr Sr O O O O Zr Zr O O Sr Sr O O O O Zr Zr O O Sr Sr O O O O Zr Zr O O Sr Sr O O O O Zr Zr O O Sr Sr O O O O Zr Zr O O Sr Sr O O O O Zr Zr O O Sr Sr O O O O Zr Zr O O Sr Sr O O O O Zr Zr O O Sr Sr O O O O Zr Zr O O Ge Te Ge Te Ge Te Ge Te Ge Te Ge Te Ge Te Ge Te Ge Te Ge Te Ge Te Ge Te Ge Te Ge Te Ge Te Ge Te Ge Te Ge Te Ge Te Ge Te Ge Te Ge Te Ge Te Ge Te Ge Te Ge Te Ge Te Ge Te Ge Te Ge Te Ge Te Ge Te Ge Te Ge Te Ge Te Ge Te Ge Te Ge Te Ge Te Ge Te Ge Te Ge Te Ge Te Ge Te", "substrate_atoms": 150, "positions_from_the_learned_potential_A": [[-8.56, 0.24, 7.19], [-11.67, 3.15, 7.2], [-8.29, 2.74, 7.05], [-6.16, 5.65, 7.05], [-10.4, 1.74, 8.8], [-9.83, 4.65, 8.79], [-11.55, 0.02, 9.05], [-8.68, 2.93, 9.05], [-6.95, 4.08, 9.35], [-7.51, 1.17, 9.35], [-8.65, 5.64, 11.16], [-5.8, 2.73, 11.16], [-9.09, 3.03, 11.15], [-11.15, 0.12, 11.15], [-7.45, 1.24, 12.87], [-7.01, 4.15, 12.87], [-8.67, 2.91, 13.18], [-11.56, 0.0, 13.18], [-9.9, 4.59, 13.5], [-10.34, 1.67, 13.5], [-8.71, 0.18, 15.24], [-11.53, 3.09, 15.24], [-8.25, 2.81, 15.24], [-6.2, 5.72, 15.24], [-10.34, 1.67, 16.97], [-9.9, 4.59, 16.97], [-11.56, 0.0, 17.29], [-8.67, 2.91, 17.29], [-7.01, 4.15, 17.6], [-7.45, 1.24, 17.6], [-8.64, 5.65, 19.34], [-5.82, 2.74, 19.34], [-9.09, 3.02, 19.34], [-11.14, 0.11, 19.34], [-7.42, 1.28, 21.16], [-7.02, 4.16, 21.0], [-8.7, 2.94, 21.38], [-11.55, 5.81, 21.38], [-9.84, 4.65, 21.56], [-10.33, 1.71, 21.71], [-8.76, 0.1, 23.43], [-11.61, 3.01, 23.54], [-8.27, 3.13, 23.46], [-6.24, 5.55, 23.42], [-10.15, 1.57, 25.02], [-10.0, 4.48, 25.15], [-11.56, 0.03, 25.45], [-8.7, 2.9, 25.42], [-6.96, 4.15, 26.14], [-7.3, 1.38, 25.37], [-2.77, 0.24, 7.19], [-5.89, 3.15, 7.2], [-2.51, 2.74, 7.05], [-0.38, 5.65, 7.05], [-4.62, 1.74, 8.8], [-4.05, 4.65, 8.79], [-5.77, 0.02, 9.05], [-2.9, 2.93, 9.05], [-1.17, 4.08, 9.35], [-1.72, 1.17, 9.35], [-2.87, 5.64, 11.16], [-0.02, 2.73, 11.16], [-3.3, 3.03, 11.15], [-5.37, 0.12, 11.15], [-1.66, 1.24, 12.87], [-1.23, 4.15, 12.87], [-2.89, 2.91, 13.18], [-5.78, 0.0, 13.18], [-4.12, 4.59, 13.5], [-4.55, 1.67, 13.5], [-2.93, 0.18, 15.24], [-5.75, 3.09, 15.24], [-2.47, 2.81, 15.24], [-0.42, 5.72, 15.24], [-4.55, 1.67, 16.97], [-4.12, 4.59, 16.97], [-5.78, 0.0, 17.29], [-2.89, 2.91, 17.29], [-1.23, 4.15, 17.6], [-1.66, 1.24, 17.6], [-2.86, 5.65, 19.34], [-0.04, 2.74, 19.34], [-3.31, 3.02, 19.34], [-5.36, 0.11, 19.34], [-1.67, 1.23, 21.18], [-1.26, 4.18, 20.99], [-2.89, 2.9, 21.35], [-5.79, 5.79, 21.37], [-4.16, 4.54, 21.63], [-4.51, 1.63, 21.74], [-2.88, 0.03, 23.39], [-5.78, 3.02, 23.41], [-2.42, 3.17, 23.42], [-0.35, 5.5, 23.45], [-4.39, 1.5, 24.92], [-4.28, 4.4, 25.08], [-5.78, 0.08, 25.35], [-2.9, 2.88, 25.3], [-1.41, 4.1, 26.18], [-1.56, 1.31, 25.23], [-14.34, 0.24, 7.19], [-0.11, 3.15, 7.2], [-14.07, 2.74, 7.05], [-11.94, 5.65, 7.05], [-16.18, 1.74, 8.8], [-15.62, 4.65, 8.79], [-17.33, 0.02, 9.05], [-14.47, 2.93, 9.05], [-12.73, 4.08, 9.35], [-13.29, 1.17, 9.35], [-14.43, 5.64, 11.16], [-11.58, 2.73, 11.16], [-14.87, 3.03, 11.15], [-16.93, 0.12, 11.15], [-13.23, 1.24, 12.87], [-12.79, 4.15, 12.87], [-14.45, 2.91, 13.18], [0.0, 0.0, 13.18], [-15.68, 4.59, 13.5], [-16.12, 1.67, 13.5], [-14.49, 0.18, 15.24], [-17.31, 3.09, 15.24], [-14.03, 2.81, 15.24], [-11.98, 5.72, 15.24], [-16.12, 1.67, 16.97], [-15.68, 4.59, 16.97], [0.0, 0.0, 17.29], [-14.45, 2.91, 17.29], [-12.79, 4.15, 17.6], [-13.23, 1.24, 17.6], [-14.42, 5.65, 19.34], [-11.6, 2.74, 19.34], [-14.88, 3.02, 19.34], [-16.93, 0.11, 19.34], [-13.23, 1.24, 21.15], [-12.78, 4.14, 21.08], [-14.48, 2.9, 21.38], [-17.31, 5.78, 21.38], [-15.63, 4.64, 21.59], [-16.17, 1.7, 21.67], [-14.39, 5.8, 23.57], [-17.23, 2.97, 23.53], [-14.25, 3.05, 23.43], [-11.8, 5.67, 23.42], [-15.92, 1.42, 25.12], [-15.92, 4.34, 25.3], [-17.32, 0.04, 25.43], [-14.39, 2.92, 25.46], [-12.94, 4.35, 25.47], [-12.99, 1.47, 25.22], [-9.36, 3.52, 48.59], [-9.33, 0.38, 48.95], [-7.27, 0.5, 47.08], [-7.15, 3.32, 46.79], [-9.53, 3.53, 44.61], [-9.34, 0.42, 44.72], [-7.44, 0.54, 42.67], [-7.2, 3.33, 42.67], [-9.61, 3.45, 40.59], [-9.37, 0.42, 40.59], [-7.44, 0.54, 38.52], [-7.2, 3.33, 38.52], [-9.61, 3.45, 36.44], [-9.37, 0.42, 36.44], [-7.44, 0.54, 34.36], [-7.2, 3.33, 34.36], [-9.54, 3.49, 32.41], [-9.38, 0.41, 32.34], [-7.4, 0.51, 30.09], [-7.34, 3.29, 29.97], [-9.5, 3.54, 28.34], [-9.5, 0.36, 28.2], [-13.69, 3.52, 48.59], [-13.67, 0.38, 48.95], [-11.6, 0.5, 47.08], [-11.48, 3.32, 46.79], [-13.87, 3.53, 44.61], [-13.68, 0.42, 44.72], [-11.78, 0.54, 42.67], [-11.53, 3.33, 42.67], [-13.94, 3.45, 40.59], [-13.7, 0.42, 40.59], [-11.78, 0.54, 38.52], [-11.53, 3.33, 38.52], [-13.94, 3.45, 36.44], [-13.7, 0.42, 36.44], [-11.78, 0.54, 34.36], [-11.53, 3.33, 34.36], [-13.92, 3.46, 32.41], [-13.67, 0.43, 32.38], [-11.65, 0.48, 30.18], [-11.56, 3.29, 30.12], [-13.87, 3.6, 28.42], [-13.65, 0.4, 28.27], [-0.69, 3.52, 48.59], [-0.66, 0.38, 48.95], [-15.94, 0.5, 47.08], [-15.82, 3.32, 46.79], [-0.86, 3.53, 44.61], [-0.67, 0.42, 44.72], [-16.11, 0.54, 42.67], [-15.87, 3.33, 42.67], [-0.93, 3.45, 40.59], [-0.69, 0.42, 40.59], [-16.11, 0.54, 38.52], [-15.87, 3.33, 38.52], [-0.93, 3.45, 36.44], [-0.69, 0.42, 36.44], [-16.11, 0.54, 34.36], [-15.87, 3.33, 34.36], [-1.0, 3.4, 32.17], [-0.66, 0.48, 32.29], [-15.92, 0.56, 30.23], [-15.75, 3.39, 30.32], [-0.73, 3.74, 27.92], [-0.53, 0.66, 28.32], [-5.02, 3.52, 48.59], [-5.0, 0.38, 48.95], [-2.93, 0.5, 47.08], [-2.81, 3.32, 46.79], [-5.19, 3.53, 44.61], [-5.01, 0.42, 44.72], [-3.1, 0.54, 42.67], [-2.86, 3.33, 42.67], [-5.27, 3.45, 40.59], [-5.03, 0.42, 40.59], [-3.1, 0.54, 38.52], [-2.86, 3.33, 38.52], [-5.27, 3.45, 36.44], [-5.03, 0.42, 36.44], [-3.1, 0.54, 34.36], [-2.86, 3.33, 34.36], [-5.15, 3.5, 32.37], [-5.05, 0.4, 32.26], [-3.03, 0.34, 30.16], [-2.77, 3.42, 30.02], [-5.78, 3.55, 27.51], [-5.11, 0.33, 28.27]], "relaxed_positions_A": [[-8.56, 0.24, 7.19], [-11.67, 3.15, 7.2], [-8.29, 2.74, 7.05], [-6.16, 5.65, 7.05], [-10.4, 1.74, 8.8], [-9.83, 4.65, 8.79], [-11.55, 0.02, 9.05], [-8.68, 2.93, 9.05], [-6.95, 4.08, 9.35], [-7.51, 1.17, 9.35], [-8.65, 5.64, 11.16], [-5.8, 2.73, 11.16], [-9.09, 3.03, 11.15], [-11.15, 0.12, 11.15], [-7.45, 1.24, 12.87], [-7.01, 4.15, 12.87], [-8.67, 2.91, 13.18], [-11.56, 0.0, 13.18], [-9.9, 4.59, 13.5], [-10.34, 1.67, 13.5], [-8.71, 0.18, 15.24], [-11.53, 3.09, 15.24], [-8.25, 2.81, 15.24], [-6.2, 5.72, 15.24], [-10.34, 1.67, 16.97], [-9.9, 4.59, 16.97], [-11.56, 0.0, 17.29], [-8.67, 2.91, 17.29], [-7.01, 4.15, 17.6], [-7.45, 1.24, 17.6], [-8.64, 5.65, 19.34], [-5.82, 2.74, 19.34], [-9.09, 3.02, 19.34], [-11.14, 0.11, 19.34], [-7.41, 1.28, 21.15], [-7.02, 4.17, 21.0], [-8.7, 2.94, 21.38], [-11.55, 5.8, 21.38], [-9.85, 4.65, 21.56], [-10.33, 1.71, 21.72], [-8.77, 0.1, 23.44], [-11.61, 3.01, 23.55], [-8.28, 3.14, 23.46], [-6.25, 5.55, 23.42], [-10.14, 1.58, 25.05], [-10.0, 4.49, 25.17], [-11.57, 0.03, 25.46], [-8.7, 2.92, 25.42], [-6.97, 4.17, 26.16], [-7.28, 1.4, 25.37], [-2.77, 0.24, 7.19], [-5.89, 3.15, 7.2], [-2.51, 2.74, 7.05], [-0.38, 5.65, 7.05], [-4.62, 1.74, 8.8], [-4.05, 4.65, 8.79], [-5.77, 0.02, 9.05], [-2.9, 2.93, 9.05], [-1.17, 4.08, 9.35], [-1.72, 1.17, 9.35], [-2.87, 5.64, 11.16], [-0.02, 2.73, 11.16], [-3.3, 3.03, 11.15], [-5.37, 0.12, 11.15], [-1.66, 1.24, 12.87], [-1.23, 4.15, 12.87], [-2.89, 2.91, 13.18], [-5.78, 0.0, 13.18], [-4.12, 4.59, 13.5], [-4.55, 1.67, 13.5], [-2.93, 0.18, 15.24], [-5.75, 3.09, 15.24], [-2.47, 2.81, 15.24], [-0.42, 5.72, 15.24], [-4.55, 1.67, 16.97], [-4.12, 4.59, 16.97], [-5.78, 0.0, 17.29], [-2.89, 2.91, 17.29], [-1.23, 4.15, 17.6], [-1.66, 1.24, 17.6], [-2.86, 5.65, 19.34], [-0.04, 2.74, 19.34], [-3.31, 3.02, 19.34], [-5.36, 0.11, 19.34], [-1.66, 1.24, 21.17], [-1.26, 4.18, 20.99], [-2.89, 2.9, 21.36], [-5.79, 5.79, 21.37], [-4.16, 4.54, 21.63], [-4.5, 1.62, 21.74], [-2.88, 0.02, 23.39], [-5.78, 3.02, 23.41], [-2.43, 3.18, 23.42], [-0.35, 5.5, 23.45], [-4.38, 1.5, 24.92], [-4.29, 4.4, 25.08], [-5.78, 0.08, 25.35], [-2.91, 2.88, 25.31], [-1.4, 4.13, 26.15], [-1.55, 1.34, 25.23], [-14.34, 0.24, 7.19], [-0.11, 3.15, 7.2], [-14.07, 2.74, 7.05], [-11.94, 5.65, 7.05], [-16.18, 1.74, 8.8], [-15.62, 4.65, 8.79], [-17.33, 0.02, 9.05], [-14.47, 2.93, 9.05], [-12.73, 4.08, 9.35], [-13.29, 1.17, 9.35], [-14.43, 5.64, 11.16], [-11.58, 2.73, 11.16], [-14.87, 3.03, 11.15], [-16.93, 0.12, 11.15], [-13.23, 1.24, 12.87], [-12.79, 4.15, 12.87], [-14.45, 2.91, 13.18], [0.0, 0.0, 13.18], [-15.68, 4.59, 13.5], [-16.12, 1.67, 13.5], [-14.49, 0.18, 15.24], [-17.31, 3.09, 15.24], [-14.03, 2.81, 15.24], [-11.98, 5.72, 15.24], [-16.12, 1.67, 16.97], [-15.68, 4.59, 16.97], [0.0, 0.0, 17.29], [-14.45, 2.91, 17.29], [-12.79, 4.15, 17.6], [-13.23, 1.24, 17.6], [-14.42, 5.65, 19.34], [-11.6, 2.74, 19.34], [-14.88, 3.02, 19.34], [-16.93, 0.11, 19.34], [-13.22, 1.25, 21.15], [-12.79, 4.15, 21.07], [-14.47, 2.9, 21.38], [-17.31, 5.78, 21.38], [-15.64, 4.63, 21.59], [-16.15, 1.69, 21.69], [-14.4, 5.8, 23.55], [-17.25, 2.97, 23.53], [-14.23, 3.06, 23.43], [-11.8, 5.66, 23.43], [-15.92, 1.43, 25.12], [-15.92, 4.34, 25.29], [-17.32, 0.05, 25.42], [-14.39, 2.93, 25.45], [-12.94, 4.34, 25.51], [-12.99, 1.47, 25.23], [-9.36, 3.51, 48.62], [-9.33, 0.36, 48.99], [-7.26, 0.48, 47.11], [-7.14, 3.3, 46.83], [-9.53, 3.51, 44.64], [-9.34, 0.41, 44.76], [-7.44, 0.52, 42.7], [-7.2, 3.31, 42.7], [-9.61, 3.43, 40.63], [-9.37, 0.4, 40.63], [-7.44, 0.52, 38.55], [-7.2, 3.31, 38.55], [-9.61, 3.43, 36.47], [-9.37, 0.4, 36.47], [-7.44, 0.52, 34.4], [-7.2, 3.31, 34.4], [-9.54, 3.47, 32.45], [-9.37, 0.38, 32.35], [-7.38, 0.49, 30.09], [-7.29, 3.27, 30.02], [-9.49, 3.54, 28.41], [-9.49, 0.35, 28.22], [-13.69, 3.51, 48.62], [-13.67, 0.36, 48.99], [-11.6, 0.48, 47.11], [-11.48, 3.3, 46.83], [-13.87, 3.51, 44.64], [-13.68, 0.41, 44.76], [-11.77, 0.52, 42.7], [-11.53, 3.31, 42.7], [-13.94, 3.43, 40.63], [-13.7, 0.4, 40.63], [-11.77, 0.52, 38.55], [-11.53, 3.31, 38.55], [-13.94, 3.43, 36.47], [-13.7, 0.4, 36.47], [-11.77, 0.52, 34.4], [-11.53, 3.31, 34.4], [-13.92, 3.46, 32.44], [-13.65, 0.42, 32.39], [-11.64, 0.48, 30.21], [-11.54, 3.28, 30.23], [-13.81, 3.58, 28.47], [-13.58, 0.38, 28.29], [-0.68, 3.51, 48.62], [-0.66, 0.36, 48.99], [-15.94, 0.48, 47.11], [-15.82, 3.3, 46.83], [-0.86, 3.51, 44.64], [-0.67, 0.41, 44.76], [-16.11, 0.52, 42.7], [-15.87, 3.31, 42.7], [-0.93, 3.43, 40.63], [-0.69, 0.4, 40.63], [-16.11, 0.52, 38.55], [-15.87, 3.31, 38.55], [-0.93, 3.43, 36.47], [-0.69, 0.4, 36.47], [-16.11, 0.52, 34.4], [-15.87, 3.31, 34.4], [-1.0, 3.41, 32.21], [-0.65, 0.42, 32.32], [-15.93, 0.52, 30.27], [-15.73, 3.36, 30.34], [-0.72, 3.74, 27.88], [-0.52, 0.6, 28.36], [-5.02, 3.51, 48.62], [-5.0, 0.36, 48.99], [-2.93, 0.48, 47.11], [-2.81, 3.3, 46.83], [-5.19, 3.51, 44.64], [-5.01, 0.41, 44.76], [-3.1, 0.52, 42.7], [-2.86, 3.31, 42.7], [-5.27, 3.43, 40.63], [-5.03, 0.4, 40.63], [-3.1, 0.52, 38.55], [-2.86, 3.31, 38.55], [-5.27, 3.43, 36.47], [-5.03, 0.4, 36.47], [-3.1, 0.52, 34.4], [-2.86, 3.31, 34.4], [-5.16, 3.47, 32.37], [-5.03, 0.38, 32.29], [-3.02, 0.39, 30.17], [-2.81, 3.35, 30.07], [-5.78, 3.56, 27.48], [-5.07, 0.31, 28.29]], "largest_force_eV_per_A": 0.056}, "notes_on_the_results": {"warnings": ["The comparison with measurements had no search of the whole zone, and took every spin–orbit shift from r²SCAN, so it doesn't test how the edges of GeTe are found here."]}, "run_times": ["structure search with the learned potential PET-MAD and D3 (238 atoms): 552 s on 16 vCPUs (AMD EPYC).", "r²SCAN+rVV10 potentials and edges of a bulk crystal in our DFT code, 2 runs (2 to 20 atoms): 7 to 11 s each on 16 vCPUs (AMD EPYC).", "HSE06 band edges of a bulk crystal in our DFT code (20 atoms): 8 s on 60 vCPUs (AMD EPYC).", "HSE06 band edges of a bulk crystal in our DFT code (2 atoms): 11 s on 16 vCPUs (AMD EPYC).", "r²SCAN+rVV10 relaxation of a slab in our DFT code, 2 runs (238 atoms): 1,312 to 2,441 s each on 60 vCPUs (Intel Xeon).", "r²SCAN+rVV10 single point of a slab in our DFT code, 2 runs (238 atoms): 337 to 422 s each on 60 vCPUs (Intel Xeon).", "r²SCAN+rVV10 relaxation of a slab in our DFT code, 3 runs (88 to 150 atoms): 167 to 218 s each on 16 vCPUs (AMD EPYC, Intel Xeon).", "r²SCAN+rVV10 single point of a slab in our DFT code, 3 runs (88 to 150 atoms): 85 to 150 s each on 16 vCPUs (AMD EPYC, Intel Xeon).", "HSE06 band edges of SrZrO₃, at listed points and over the zone, in our DFT code (20 atoms): 13 s on 16 vCPUs (Intel Xeon).", "HSE06 band edges of GeTe, at listed points and over the zone, in our DFT code (2 atoms): 11 s on 16 vCPUs (AMD EPYC).", "HSE06 band edges of GeTe over the zone, without and with spin–orbit coupling, each started from r²SCAN, in our DFT code (2 atoms): 110 s on 16 vCPUs (Intel Xeon)."]}